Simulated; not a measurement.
{"formula": "AlIrBr6", "space_group": "C2", "property": "effective masses", "method": {"name": "r²SCAN+rVV10 without spin–orbit coupling or phonons, as the bare bands' conductivity masses, averaged over each edge's carriers at 300 K", "program": "The DFT code and BoltzTraP2 26.3.1", "known_error": "We have no test on the edges of a gap that may lie between d levels, whose masses depend strongly on the functional."}, "notes": ["The layers lie in the ab plane.", "A carrier's mass is the harmonic mean over directions.", "The distance to the next band is the least at one k-point, among the states within 0.1 eV of the edge.", "Spin–orbit coupling on its heavy atoms can change the masses markedly.", "Coordinates of k are in the reciprocal axes of the conventional cell.", "The remaining notes are on the crystal's structure and ground state.", "In our tests on compounds of Rh, Ir, Pd, Pt or Au with oxygen or a halogen, the gap in r²SCAN+rVV10 was typically 30 to 50% narrower than HSE06's, which may itself be too wide."], "structure": {"cell": {"a": 6.329, "b": 10.954, "c": 6.439, "beta": 108.27}, "sites": [["Al", "2a", 0, 0, 0], ["Ir", "2a", 0, 0.3335, 0], ["Br", "4c", 0.2211, 0.1674, 0.2335], ["Br", "4c", 0.2494, 0.3424, 0.7687], ["Br", "4c", 0.2482, 0.4908, 0.2311]], "relaxed_in": "r²SCAN+rVV10", "starting_structure": "a guess, made by putting other elements into another crystal's structure, and relaxing or resizing it with learned potentials"}, "values": {"electron_mass_mₑ": 2.4, "electron_masses_by_direction_mₑ": {"at 3° from [101]": 1.2, "along b": 2.6, "at 4° from [10−1]": 13}, "electron_mass_within_layers_mₑ": 3.0, "electron_density_of_states_mass_mₑ": 5.9, "effective_density_of_conduction_states_at_300_K_per_cm3": 3.6e+20, "conduction_bottom_at": "zone-boundary point k = (0.5, 0.5, 0)", "distance_to_the_next_conduction_band_eV": 0.09, "hole_mass_mₑ": 2.3, "hole_masses_by_direction_mₑ": {"along c": 1.9, "normal to the bc plane": 2.2, "along b": 2.8}, "hole_mass_within_layers_mₑ": 2.5, "hole_density_of_states_mass_mₑ": 2.7, "effective_density_of_valence_states_at_300_K_per_cm3": 1.1e+20, "valence_top_at": "zone-boundary point k = (0, 1, 0)", "distance_to_the_next_valence_band_eV": 0.2}, "ground_state": {"method": "r²SCAN+rVV10", "program": "dft", "energy_above_hull_meV_per_atom": 0, "magnetic_order": "none"}, "run_times": {"this_property": ["r²SCAN+rVV10 single point with band energies, 5 runs (8 atoms, 45 k-points): from 10 s (bands at 84 k-points) to 29 s (bands at 320 k-points) on 16 vCPUs (Intel Xeon), summing to 98 s.", "BoltzTraP2, band interpolation and Boltzmann transport (8 atoms, 5 bands, 610 irreducible k-points): 6 s on 4 vCPUs (AMD EPYC).", "Together these used 27 vCPU-minutes."]}}